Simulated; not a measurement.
{"formula": "Mg6HfO8", "space_group": "Fm-3m", "property": "infrared spectrum", "method": {"name": "r²SCAN, from the harmonic vibrations at Γ and the Born charges", "program": "dft", "known_error": "In our tests of r²SCAN on 200 measured infrared and Raman lines of 41 crystals, half of the frequencies were within 1.6% and nine in ten within 7%, soft ones worst, but no intensity was compared with a measurement."}, "notes": ["By symmetry, the optical modes are A1g + Eg + 2T2g, seen in Raman spectra alone; 6T1u, seen in infrared spectra alone; and A2u + Eu + T1g + 3T2u, seen in neither.", "Only a few kinds of bond are examined in naming a mode's motion, so it may also stretch others.", "The lines are at their harmonic, transverse frequencies. Stability away from Γ wasn't calculated. Intensities are areas, averaged over directions and for a mole of the formula as it's written. A relative one has the largest as 100, and is null where symmetry forbids the line. Only the main shares of the kinetic energy are given.", "The values leave out spin–orbit coupling.", "The remaining notes are on the crystal's structure and ground state.", "The gap in r²SCAN is typically 20 to 30% too narrow, by our tests."], "values": {"infrared_active_lines": 6, "strongest_line_cm-1": 342, "its_intensity_km_per_mol": 8152, "total_intensity_km_per_mol": 9504, "highest_polar_longitudinal_frequency_cm-1": 698, "lines": [{"frequency_cm-1": 154, "symmetry": "T1u", "relative_intensity": 1, "raman_active": false, "kinetic_energy": "Hf 48%, Mg 39%"}, {"frequency_cm-1": 163, "symmetry": "T2u", "relative_intensity": null, "raman_active": false, "kinetic_energy": "Mg 97%"}, {"frequency_cm-1": 251, "symmetry": "Eu", "relative_intensity": null, "raman_active": false, "kinetic_energy": "Mg 100%"}, {"frequency_cm-1": 288, "symmetry": "T1g", "relative_intensity": null, "raman_active": false, "kinetic_energy": "O 100%", "motion": "stretches Mg–O"}, {"frequency_cm-1": 316, "symmetry": "T2u", "relative_intensity": null, "raman_active": false, "kinetic_energy": "Mg 81%, O 19%"}, {"frequency_cm-1": 332, "symmetry": "T2g", "relative_intensity": null, "raman_active": true, "kinetic_energy": "O 100%", "motion": "stretches Mg–O"}, {"frequency_cm-1": 342, "symmetry": "T1u", "relative_intensity": 100, "raman_active": false, "kinetic_energy": "O 56%, Mg 43%", "motion": "stretches Mg–O"}, {"frequency_cm-1": 348, "symmetry": "T1u", "relative_intensity": 0, "raman_active": false, "kinetic_energy": "Mg 93%"}, {"frequency_cm-1": 363, "symmetry": "T2u", "relative_intensity": null, "raman_active": false, "kinetic_energy": "O 79%, Mg 21%", "motion": "stretches Mg–O"}, {"frequency_cm-1": 418, "symmetry": "T1u", "relative_intensity": 2, "raman_active": false, "kinetic_energy": "O 59%, Mg 41%", "motion": "stretches Mg–O"}, {"frequency_cm-1": 493, "symmetry": "T1u", "relative_intensity": 0, "raman_active": false, "kinetic_energy": "O 53%, Mg 42%"}, {"frequency_cm-1": 527, "symmetry": "A2u", "relative_intensity": null, "raman_active": false, "kinetic_energy": "Mg 100%"}, {"frequency_cm-1": 537, "symmetry": "T2g", "relative_intensity": null, "raman_active": true, "kinetic_energy": "O 100%", "motion": "stretches Mg–O"}, {"frequency_cm-1": 551, "symmetry": "Eg", "relative_intensity": null, "raman_active": true, "kinetic_energy": "O 100%", "motion": "stretches Hf–O"}, {"frequency_cm-1": 575, "symmetry": "T1u", "relative_intensity": 12, "raman_active": false, "kinetic_energy": "O 84%", "motion": "stretches Hf–O"}, {"frequency_cm-1": 698, "symmetry": "A1g", "relative_intensity": null, "raman_active": true, "kinetic_energy": "O 100%", "motion": "stretches Hf–O"}]}, "structure": {"cell": {"a": 8.563}, "sites": [["Mg", "24d", 0, 0.25, 0.25], ["Hf", "4a", 0, 0, 0], ["O", "8c", 0.25, 0.25, 0.25], ["O", "24e", 0.2393, 0, 0]], "relaxed_in": "r²SCAN", "starting_structure": "a guess, made by putting other elements into a structure that a learned potential had relaxed, and scaling its cell"}, "ground_state": {"method": "r²SCAN", "program": "dft", "energy_above_hull_meV_per_atom": 120, "magnetic_order": "none"}, "notes_on_the_results": {"notes": ["The Born charges, as means over directions and each element's atoms, are 2.01 for Mg, 4.24 for Hf and −2.04 for O. A line's dipole needn't follow from the mean Born charges, since their principal values run from 1.48 to 2.55 for Mg. A flat surface's strongest phonon polariton, at which the permittivity is −1, lies at 650 cm⁻¹, and most of its motion is that of lines of higher frequency than the one at 342 cm⁻¹."]}, "run_times": {"this_property": ["r²SCAN DFPT Γ-point phonons, permittivity and Born charges with their ground state (15 atoms, 4×4×4 k-mesh, further k-points of its own for the field's response): 26 s on 16 vCPUs (Intel Xeon)."]}}